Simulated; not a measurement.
{"formula": "Ba3CdRuO6", "space_group": "R-3c", "property": "a calculation that gave no result", "of": {"calculation": "magnetocrystalline anisotropy", "settings": {"functional": "r2SCAN", "self-consistent": false}}, "method": {"name": "magnetocrystalline anisotropy, for the crystal as relaxed in r²SCAN", "program": "dft"}, "notes": ["The remaining notes are on the crystal's structure and ground state.", "r²SCAN can choose the wrong magnetic order, or give one to a crystal that really has none."], "caution": "The crystal's structure or ground state is in some doubt; see the notes after the results.", "structure": {"cell": {"a": 10.176, "c": 11.871}, "sites": [["Ba", "18e", 0.3604, 0, 0.25], ["Cd", "6a", 0, 0, 0.25], ["Ru", "6b", 0, 0, 0], ["O", "36f", 0.0168, 0.1663, 0.3958]], "relaxed_in": "r²SCAN", "starting_structure": "a guess, made by putting other elements into another crystal's structure, and relaxing or resizing it with learned potentials"}, "ground_state": {"method": "r²SCAN", "program": "dft", "energy_above_hull_meV_per_atom": 0, "magnetic_order": "ferromagnetic", "kind_of_order_is_decided_in_this_method": false}, "notes_on_the_results": {"notes": ["The anisotropy is not settled, since second variation couldn't be solved, and self-consistent runs alone aren't made for an order of so low a symmetry. The finest k-mesh has 45 points, with a smearing of 0.05 eV.", "The remaining notes are on the crystal's structure and ground state.", "The magnetic order is undecided, since the lowest states are too close to rank with confidence.", "A distortion to a lower symmetry strains the crystal by up to 1.4% and shifts atoms by up to 0.07 Å, which is averaged out in the structure that is given.", "Without a U, the gap in r²SCAN of a compound with moments on an open d shell can be several times too narrow.", "The ground state leaves out spin–orbit coupling, which is strong on Ru, and can change or remove the moments, and with them the order and any gap."]}, "run_times": {"this_calculation": ["r²SCAN single point with force-theorem magnetic anisotropy, stopped by an error (22 atoms, 45 k-points, spin-polarised): 72 s on 16 vCPUs (Intel Xeon).", "r²SCAN single point (22 atoms, 45 k-points, spin-polarised): 47 s on 16 vCPUs (Intel Xeon).", "pymatgen, Ewald sums of magnetic dipoles: 2 s on 4 vCPUs (AMD EPYC).", "Together these used 32 vCPU-minutes."]}}